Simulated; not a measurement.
{"material": "Cm AlGa₃N₄(010) [wurtzite (11-20)] on F-43m CuBr(110)", "family": "junctions of semiconductors and insulators", "design": {"substrate": "CuBr", "film": "AlGa3N4", "fit": 1}, "method": "One abrupt interface between two stoichiometric slabs in vacuum, at 0 K, with the film strained to the substrate. Indices are on the axes of each space group's standard setting. Each crystal was relaxed beforehand in r²SCAN+rVV10 in VASP. The learned potential PET-MAD ranked its faces and endings, and with D3 chose the arrangement, and but for magnetic metals and some other magnets set the film's thinning and inner displacements and each slab's far face, which DFT holds as they are. r²SCAN+rVV10 in our DFT code (PAW, 480 eV, dipole correction) relaxed up to 6 Å on each side of the interface, and the same atoms of each slab alone, for up to three pairs of endings. The values are those of the pair with the highest work of separation less the cost of its two cuts, which is the potential's less what the bare slabs gain in DFT. Band edges are those of the unstrained bulk crystals in HSE06, plus any spin–orbit shift from r²SCAN in VASP, lined up by the atoms' potentials in each slab's middle, and followed to the interface along any field there.", "check_against_measurements": {"summary": "The valence offsets were compared with published measurements on 103 pairs, whatever face was measured, and the conduction offsets on 40, many of them derived from measured gaps. They were 0.91 and 0.93 eV off (root mean square). Half of the valence offsets were within 0.38 eV, but 19 missed by over 1 eV, and the worst by 3.9 eV. Sorted afterwards, those with a face that is said to be made neutral by a partly filled plane, or with a warning of a field, did no better than predicting no change, and those with a gap of over 6 eV were about 1.2 eV off. The work and the dipole are unchecked. About a fifth of the library was added after this comparison: most of its magnets, ordered alloys and semimetals, every crystal of over 24 atoms, and those with Pr, Nd or a noble gas.", "properties": {"valence offset": {"bar": "missed, with a mean error in a change of 0.92 eV, against a bar of 0.35 and 1.76 for predicting no change", "least_change_taken_as_resolved": "0.95 eV"}, "conduction offset": {"bar": "missed, with a mean error in a change of 0.70 eV, against a bar of 0.35 and 1.42 for predicting no change", "least_change_taken_as_resolved": "0.95 eV"}}}, "known_limit": "Our DFT code often warns that a k-mesh, which is shifted off Γ, lacks the crystal's symmetry. For 107 bulk crystals with that warning, the HSE06 gaps were within 0.1 eV of VASP's. Its effect on the slabs is untested.", "warnings": ["AlGa₃N₄ is a small ordered cell, which stands for a crystal whose mixed atoms are usually disordered. Its gap and band edges may differ from a random one's by a few tenths of an eV.", "Nothing tests how far the two crystals would react in time, or whether this interface could be grown. Other faces, endings or oxygen contents can give very different values."], "caution": "Some of these results are doubtful; see the notes after them.", "substrate": {"formula": "CuBr", "space_group": "F-43m", "lattice_lengths_A": [5.624, 5.624, 5.624], "face": "(110)", "cells_in_the_ending": 1, "outer_planes_before_relaxing": "CuBr, CuBr at 2.0 Å", "on_the_relaxed_bare_face": "each element's outermost atom lies at a depth of 0.0 Å for Br and 1.3 Å for Cu", "hse06_gap_eV": 2.19, "r2scan_rvv10_gap_without_spin_orbit_coupling_eV": 0.88, "spin_orbit_coupling_included": true, "bare_ionisation_energy_eV": 5.9, "bare_electron_affinity_eV": 3.71}, "film": {"formula": "AlGa3N4", "space_group": "Cm", "lattice_lengths_A": [11.642, 3.161, 5.475], "face": "(010)", "cells_in_the_ending": 1, "outer_planes_before_relaxing": "AlGa₃N₄, AlGa₃N₄ at 1.6 Å", "on_the_relaxed_bare_face": "each element's outermost atom lies at a depth of 0.0 Å for N, 0.2 Å for Ga and 0.3 Å for Al", "note": "The lattice lengths are the unstrained crystal's, and the bare levels the strained film's.", "hse06_gap_eV": 3.73, "r2scan_rvv10_gap_without_spin_orbit_coupling_eV": 2.87, "spin_orbit_coupling_included": true, "bare_ionisation_energy_eV": 6.67, "bare_electron_affinity_eV": 2.93}, "fit": "2 cells of AlGa₃N₄(010) on 5 of CuBr(110), with [001] along [001], in 111.8 Å² and 312 atoms; the film is strained by +2.7% and −3.2% in the plane and +0.1% along its normal", "values": {"valence_offset_eV": -1.24, "conduction_offset_eV": 0.3, "work_of_separation_J_per_m2": 0.82, "shortest_distance_across_A": 1.88, "interface_dipole_eV": -0.48, "alignment": "straddling (type I), with the lower conduction edge in CuBr and the higher valence edge in CuBr"}, "standard_errors": {}, "definitions": {"valence_offset_eV": "The film's valence edge less the substrate's.", "conduction_offset_eV": "The film's conduction edge less the substrate's.", "work_of_separation_J_per_m2": "The energy to part the interface into two relaxed slabs, with the film still strained.", "shortest_distance_across_A": "The shortest distance between an atom of the substrate and one of the film.", "interface_dipole_eV": "How far joining raises the film's levels against the substrate's, from where a common vacuum level puts them."}, "search": ["the learned potential PET-MAD, with D3's dispersion, relaxed 32 placings, and has a work of separation of 0.80 J/m² for this one", "CuBr ends, before relaxing and in one cell of its face, in CuBr, CuBr at 2.0 Å", "AlGa₃N₄ ends, before relaxing and in one cell of its face, in AlGa₃N₄, AlGa₃N₄ at 1.6 Å", "AlGa₃N₄'s indices are on its ordered cell's axes, and its (010) is the (11-20) face of its parent wurtzite"], "other_endings": [], "bonding": "shortest distance across 1.88 Å (N–Cu, the film's atom first); contacts within 1.17 times their covalent radii and 0.7 Å of both atoms' shortest: N–Cu 4.5 per nm² at 1.88–1.96 Å, Ga–Cu 0.9 per nm² at 2.37 Å, Al–Cu 1.8 per nm² at 2.57–2.59 Å, Ga–Br 2.7 per nm² at 2.59–2.63 Å", "structure": {"cell_A": [[0.0, 5.624, 0.0], [-19.882, 0.0, 0.0], [0.0, 0.0, 56.0]], "symbols": "Cu Br Cu Br Cu Br Cu Br Cu Br Cu Br Cu Br Cu Br Cu Br Cu Br Cu Br Cu Br Cu Br Cu Br Cu Br Cu Br Cu Br Cu Br Cu Br Cu Br Cu Br Cu Br Cu Br Cu Br Cu Br Cu Br Cu Br Cu Br Cu Br Cu Br Cu Br Cu Br Cu Br Cu Br Cu Br Cu Br Cu Br Cu Br Cu Br Cu Br Cu Br Cu Br Cu Br Cu Br Cu Br Cu Br Cu Br Cu Br Cu Br Cu Br Cu Br Cu Br Cu Br Cu Br Cu Br Cu Br Cu Br Cu Br Cu Br Cu Br Ga Ga Ga Al N N N N Ga Ga Ga Al N N N N Ga Ga Ga Al N N N N Ga Ga Ga Al N N N N Ga Ga Ga Al N N N N Ga Ga Ga Al N N N N Ga Ga Ga Al N N N N Ga Ga Ga Al N N N N Ga Ga Ga Al N N N N Ga Ga Ga Al N N N N Ga Ga Ga Al N N N N Ga Ga Ga Al N N N N Ga Ga Ga Al N N N N Ga Ga Ga Al N N N N Ga Ga Ga Al N N N N Ga Ga Ga Al N N N N Ga Ga Ga Al N N N N Ga Ga Ga Al N N N N Ga Ga Ga Al N N N N Ga Ga Ga Al N N N N Ga Ga Ga Al N N N N Ga Ga Ga Al N N N N Ga Ga Ga Al N N N N Ga Ga Ga Al N N N N", "substrate_atoms": 120, "positions_from_the_learned_potential_A": [[-13.89, 3.3, 8.59], [-15.88, 3.85, 7.32], [-15.89, 5.02, 9.37], [-13.9, 1.0, 9.47], [-13.91, 2.69, 11.15], [-15.9, 4.04, 11.57], [-15.91, 0.0, 13.4], [-13.92, 1.41, 13.4], [-13.92, 2.81, 15.39], [-15.91, 4.22, 15.39], [-15.91, 0.0, 17.38], [-13.92, 1.41, 17.38], [-13.92, 2.81, 19.37], [-15.91, 4.22, 19.37], [-15.91, 0.0, 21.35], [-13.92, 1.41, 21.35], [-13.92, 2.81, 23.34], [-15.91, 4.22, 23.34], [-15.96, 5.62, 25.37], [-13.88, 1.24, 25.16], [-13.84, 2.95, 26.88], [-15.89, 4.12, 27.23], [-15.72, 5.5, 29.61], [-13.86, 1.0, 28.65], [-9.92, 3.3, 8.59], [-11.91, 3.85, 7.32], [-11.91, 5.02, 9.37], [-9.93, 1.0, 9.47], [-9.94, 2.69, 11.15], [-11.92, 4.04, 11.57], [-11.93, 0.0, 13.4], [-9.94, 1.41, 13.4], [-9.94, 2.81, 15.39], [-11.93, 4.22, 15.39], [-11.93, 0.0, 17.38], [-9.94, 1.41, 17.38], [-9.94, 2.81, 19.37], [-11.93, 4.22, 19.37], [-11.93, 0.0, 21.35], [-9.94, 1.41, 21.35], [-9.94, 2.81, 23.34], [-11.93, 4.22, 23.34], [-11.95, 5.37, 25.55], [-10.0, 1.3, 25.25], [-9.64, 2.53, 27.36], [-11.73, 3.88, 27.38], [-12.38, 5.44, 29.88], [-9.81, 0.74, 29.06], [-5.94, 3.3, 8.59], [-7.93, 3.85, 7.32], [-7.94, 5.02, 9.37], [-5.95, 1.0, 9.47], [-5.96, 2.69, 11.15], [-7.95, 4.04, 11.57], [-7.95, 0.0, 13.4], [-5.96, 1.41, 13.4], [-5.96, 2.81, 15.39], [-7.95, 4.22, 15.39], [-7.95, 0.0, 17.38], [-5.96, 1.41, 17.38], [-5.96, 2.81, 19.37], [-7.95, 4.22, 19.37], [-7.95, 0.0, 21.35], [-5.96, 1.41, 21.35], [-5.96, 2.81, 23.34], [-7.95, 4.22, 23.34], [-7.97, 0.05, 25.37], [-5.87, 1.33, 25.28], [-5.63, 3.23, 26.7], [-7.84, 4.14, 27.21], [-7.76, 5.42, 29.81], [-6.33, 1.73, 29.05], [-1.96, 3.3, 8.59], [-3.95, 3.85, 7.32], [-3.96, 5.02, 9.37], [-1.97, 1.0, 9.47], [-1.98, 2.69, 11.15], [-3.97, 4.04, 11.57], [-3.98, 0.0, 13.4], [-1.99, 1.41, 13.4], [-1.99, 2.81, 15.39], [-3.98, 4.22, 15.39], [-3.98, 0.0, 17.38], [-1.99, 1.41, 17.38], [-1.99, 2.81, 19.37], [-3.98, 4.22, 19.37], [-3.98, 0.0, 21.35], [-1.99, 1.41, 21.35], [-1.99, 2.81, 23.34], [-3.98, 4.22, 23.34], [-4.02, 5.14, 25.53], [-2.13, 1.42, 25.33], [-2.26, 3.28, 26.86], [-4.02, 4.59, 27.83], [-4.12, 1.87, 29.72], [-1.79, 1.74, 29.03], [-17.87, 3.3, 8.59], [-19.86, 3.85, 7.32], [-19.86, 5.02, 9.37], [-17.88, 1.0, 9.47], [-17.89, 2.69, 11.15], [-19.88, 4.04, 11.57], [0.0, 0.0, 13.4], [-17.89, 1.41, 13.4], [-17.89, 2.81, 15.39], [0.0, 4.22, 15.39], [-19.88, 0.0, 17.38], [-17.89, 1.41, 17.38], [-17.89, 2.81, 19.37], [-19.88, 4.22, 19.37], [0.0, 0.0, 21.35], [-17.89, 1.41, 21.35], [-17.89, 2.81, 23.34], [0.0, 4.22, 23.34], [-0.1, 0.1, 25.27], [-17.94, 1.42, 25.31], [-17.96, 2.87, 27.3], [-0.03, 4.35, 27.33], [-1.05, 5.02, 29.39], [-17.59, 1.39, 29.12], [-7.2, 0.16, 48.42], [-9.7, 1.65, 48.41], [-12.17, 0.14, 48.42], [-4.71, 1.64, 48.39], [-9.01, 5.57, 48.57], [-11.5, 1.86, 48.68], [-4.03, 5.61, 48.61], [-6.46, 1.84, 48.64], [-2.14, 2.79, 47.1], [-4.61, 4.62, 47.09], [-7.09, 2.78, 47.11], [-9.58, 4.62, 47.07], [-4.07, 2.74, 47.04], [-6.53, 4.63, 47.06], [-9.03, 2.82, 47.05], [-11.45, 4.63, 47.06], [-7.11, 5.59, 45.45], [-9.58, 1.81, 45.45], [-12.07, 5.58, 45.45], [-4.62, 1.82, 45.45], [-9.05, 5.54, 45.47], [-11.51, 1.82, 45.49], [-4.06, 5.62, 45.47], [-6.5, 1.82, 45.48], [-2.14, 2.76, 43.89], [-4.61, 4.63, 43.89], [-7.1, 2.75, 43.89], [-9.58, 4.64, 43.89], [-4.08, 2.74, 43.89], [-6.54, 4.62, 43.89], [-9.03, 2.81, 43.89], [-11.46, 4.61, 43.89], [-7.11, 5.58, 42.31], [-9.58, 1.82, 42.31], [-12.07, 5.57, 42.31], [-4.61, 1.82, 42.31], [-9.05, 5.55, 42.31], [-11.51, 1.8, 42.31], [-4.06, 5.62, 42.31], [-6.49, 1.8, 42.31], [-2.14, 2.76, 40.73], [-4.61, 4.63, 40.73], [-7.1, 2.75, 40.73], [-9.58, 4.64, 40.73], [-4.08, 2.74, 40.73], [-6.54, 4.62, 40.73], [-9.03, 2.81, 40.73], [-11.46, 4.61, 40.73], [-7.11, 5.58, 39.15], [-9.58, 1.82, 39.15], [-12.07, 5.57, 39.15], [-4.61, 1.82, 39.15], [-9.05, 5.55, 39.15], [-11.51, 1.8, 39.15], [-4.06, 5.62, 39.15], [-6.49, 1.8, 39.15], [-2.14, 2.76, 37.56], [-4.61, 4.63, 37.56], [-7.1, 2.75, 37.56], [-9.58, 4.64, 37.56], [-4.08, 2.74, 37.56], [-6.54, 4.62, 37.56], [-9.03, 2.81, 37.56], [-11.46, 4.61, 37.56], [-7.11, 5.58, 35.98], [-9.58, 1.82, 35.99], [-12.07, 5.57, 36.0], [-4.61, 1.83, 36.0], [-9.04, 5.55, 35.99], [-11.5, 1.8, 36.0], [-4.05, 0.01, 35.98], [-6.49, 1.81, 35.97], [-2.14, 2.78, 34.42], [-4.61, 4.64, 34.43], [-7.1, 2.77, 34.4], [-9.58, 4.63, 34.43], [-4.08, 2.75, 34.43], [-6.53, 4.64, 34.37], [-9.02, 2.82, 34.43], [-11.46, 4.6, 34.42], [-7.14, 5.61, 32.79], [-9.56, 1.85, 32.82], [-12.07, 5.58, 32.86], [-4.62, 1.85, 32.84], [-9.06, 5.59, 32.85], [-11.47, 1.78, 32.86], [-4.06, 0.04, 32.8], [-6.49, 1.82, 32.77], [-2.12, 2.9, 31.36], [-4.75, 4.56, 31.43], [-7.2, 2.83, 31.29], [-9.63, 4.57, 31.39], [-4.0, 2.86, 31.4], [-6.59, 4.65, 31.15], [-9.03, 2.88, 31.33], [-11.46, 4.6, 31.28], [-17.14, 0.16, 48.42], [-19.64, 1.65, 48.41], [-2.23, 0.14, 48.42], [-14.65, 1.64, 48.39], [-18.95, 5.57, 48.57], [-1.56, 1.86, 48.68], [-13.97, 5.61, 48.61], [-16.4, 1.84, 48.64], [-12.08, 2.79, 47.1], [-14.55, 4.62, 47.09], [-17.04, 2.78, 47.11], [-19.52, 4.62, 47.07], [-14.01, 2.74, 47.04], [-16.47, 4.63, 47.06], [-18.97, 2.82, 47.05], [-1.51, 4.63, 47.06], [-17.05, 5.59, 45.45], [-19.52, 1.81, 45.45], [-2.13, 5.58, 45.45], [-14.56, 1.82, 45.45], [-18.99, 5.54, 45.47], [-1.57, 1.82, 45.49], [-14.0, 5.62, 45.47], [-16.44, 1.82, 45.48], [-12.08, 2.76, 43.89], [-14.55, 4.63, 43.89], [-17.04, 2.75, 43.89], [-19.52, 4.64, 43.89], [-14.02, 2.74, 43.89], [-16.48, 4.62, 43.89], [-18.97, 2.81, 43.89], [-1.52, 4.61, 43.89], [-17.05, 5.58, 42.31], [-19.52, 1.82, 42.31], [-2.13, 5.57, 42.31], [-14.55, 1.82, 42.31], [-18.99, 5.55, 42.31], [-1.57, 1.8, 42.31], [-14.0, 5.62, 42.31], [-16.43, 1.8, 42.31], [-12.08, 2.76, 40.73], [-14.55, 4.63, 40.73], [-17.04, 2.75, 40.73], [-19.52, 4.64, 40.73], [-14.02, 2.74, 40.73], [-16.48, 4.62, 40.73], [-18.97, 2.81, 40.73], [-1.52, 4.61, 40.73], [-17.05, 5.58, 39.15], [-19.52, 1.82, 39.15], [-2.13, 5.57, 39.15], [-14.55, 1.82, 39.15], [-18.99, 5.55, 39.15], [-1.57, 1.8, 39.15], [-14.0, 5.62, 39.15], [-16.43, 1.8, 39.15], [-12.08, 2.76, 37.56], [-14.55, 4.63, 37.56], [-17.04, 2.75, 37.56], [-19.52, 4.64, 37.56], [-14.02, 2.74, 37.56], [-16.48, 4.62, 37.56], [-18.97, 2.81, 37.56], [-1.52, 4.61, 37.56], [-17.05, 5.57, 35.98], [-19.52, 1.82, 36.0], [-2.11, 5.57, 35.98], [-14.56, 1.81, 36.0], [-18.99, 5.55, 36.0], [-1.57, 1.81, 35.98], [-14.0, 5.62, 35.99], [-16.44, 1.8, 35.97], [-12.09, 2.76, 34.45], [-14.56, 4.61, 34.44], [-17.04, 2.75, 34.39], [-19.51, 4.64, 34.44], [-14.03, 2.72, 34.44], [-16.49, 4.62, 34.37], [-18.97, 2.82, 34.45], [-1.52, 4.64, 34.36], [-17.02, 5.58, 32.75], [-19.51, 1.84, 32.85], [-2.13, 5.61, 32.78], [-14.57, 1.8, 32.84], [-18.96, 5.6, 32.88], [-1.56, 1.82, 32.82], [-14.0, 5.62, 32.87], [-16.44, 1.8, 32.77], [-12.15, 2.87, 31.49], [-14.55, 4.47, 31.43], [-17.14, 2.82, 31.27], [-19.57, 4.53, 31.53], [-13.96, 2.73, 31.38], [-16.43, 4.59, 31.17], [-18.98, 2.88, 31.39], [-1.49, 4.67, 31.21]], "relaxed_positions_A": [[-13.89, 3.3, 8.59], [-15.88, 3.85, 7.32], [-15.89, 5.02, 9.37], [-13.9, 1.0, 9.47], [-13.91, 2.69, 11.15], [-15.9, 4.04, 11.57], [-15.91, 0.0, 13.4], [-13.92, 1.41, 13.4], [-13.92, 2.81, 15.39], [-15.91, 4.22, 15.39], [-15.91, 0.0, 17.38], [-13.92, 1.41, 17.38], [-13.92, 2.81, 19.37], [-15.91, 4.22, 19.37], [-15.91, 0.0, 21.35], [-13.92, 1.41, 21.35], [-13.92, 2.81, 23.34], [-15.91, 4.22, 23.34], [-15.96, 5.62, 25.38], [-13.87, 1.23, 25.15], [-13.85, 2.96, 26.84], [-15.9, 4.11, 27.24], [-15.71, 5.48, 29.6], [-13.88, 1.02, 28.63], [-9.92, 3.3, 8.59], [-11.91, 3.85, 7.32], [-11.91, 5.02, 9.37], [-9.93, 1.0, 9.47], [-9.94, 2.69, 11.15], [-11.92, 4.04, 11.57], [-11.93, 0.0, 13.4], [-9.94, 1.41, 13.4], [-9.94, 2.81, 15.39], [-11.93, 4.22, 15.39], [-11.93, 0.0, 17.38], [-9.94, 1.41, 17.38], [-9.94, 2.81, 19.37], [-11.93, 4.22, 19.37], [-11.93, 0.0, 21.35], [-9.94, 1.41, 21.35], [-9.94, 2.81, 23.34], [-11.93, 4.22, 23.34], [-11.93, 5.35, 25.55], [-10.0, 1.31, 25.26], [-9.68, 2.54, 27.38], [-11.75, 3.9, 27.42], [-12.45, 5.43, 29.91], [-9.8, 0.75, 29.07], [-5.94, 3.3, 8.59], [-7.93, 3.85, 7.32], [-7.94, 5.02, 9.37], [-5.95, 1.0, 9.47], [-5.96, 2.69, 11.15], [-7.95, 4.04, 11.57], [-7.95, 0.0, 13.4], [-5.96, 1.41, 13.4], [-5.96, 2.81, 15.39], [-7.95, 4.22, 15.39], [-7.95, 0.0, 17.38], [-5.96, 1.41, 17.38], [-5.96, 2.81, 19.37], [-7.95, 4.22, 19.37], [-7.95, 0.0, 21.35], [-5.96, 1.41, 21.35], [-5.96, 2.81, 23.34], [-7.95, 4.22, 23.34], [-7.97, 0.05, 25.36], [-5.87, 1.33, 25.28], [-5.66, 3.31, 26.6], [-7.86, 4.15, 27.21], [-7.76, 5.42, 29.82], [-6.36, 1.72, 29.05], [-1.96, 3.3, 8.59], [-3.95, 3.85, 7.32], [-3.96, 5.02, 9.37], [-1.97, 1.0, 9.47], [-1.98, 2.69, 11.15], [-3.97, 4.04, 11.57], [-3.98, 0.0, 13.4], [-1.99, 1.41, 13.4], [-1.99, 2.81, 15.39], [-3.98, 4.22, 15.39], [-3.98, 0.0, 17.38], [-1.99, 1.41, 17.38], [-1.99, 2.81, 19.37], [-3.98, 4.22, 19.37], [-3.98, 0.0, 21.35], [-1.99, 1.41, 21.35], [-1.99, 2.81, 23.34], [-3.98, 4.22, 23.34], [-4.0, 5.17, 25.52], [-2.13, 1.44, 25.35], [-2.21, 3.35, 26.82], [-4.02, 4.58, 27.81], [-4.17, 1.91, 29.73], [-1.83, 1.76, 29.04], [-17.87, 3.3, 8.59], [-19.86, 3.85, 7.32], [-19.86, 5.02, 9.37], [-17.88, 1.0, 9.47], [-17.89, 2.69, 11.15], [-19.88, 4.04, 11.57], [0.0, 0.0, 13.4], [-17.89, 1.41, 13.4], [-17.89, 2.81, 15.39], [0.0, 4.22, 15.39], [-19.88, 0.0, 17.38], [-17.89, 1.41, 17.38], [-17.89, 2.81, 19.37], [-19.88, 4.22, 19.37], [0.0, 0.0, 21.35], [-17.89, 1.41, 21.35], [-17.89, 2.81, 23.34], [0.0, 4.22, 23.34], [-0.12, 0.09, 25.27], [-17.95, 1.41, 25.3], [-17.97, 2.84, 27.29], [-0.01, 4.38, 27.35], [-1.07, 5.04, 29.39], [-17.61, 1.36, 29.14], [-7.21, 0.16, 48.43], [-9.7, 1.64, 48.42], [-12.17, 0.14, 48.43], [-4.71, 1.64, 48.4], [-9.01, 5.56, 48.58], [-11.51, 1.85, 48.69], [-4.04, 5.61, 48.62], [-6.47, 1.83, 48.65], [-2.14, 2.78, 47.12], [-4.62, 4.61, 47.1], [-7.1, 2.77, 47.12], [-9.58, 4.62, 47.09], [-4.07, 2.73, 47.05], [-6.54, 4.62, 47.07], [-9.03, 2.81, 47.06], [-11.46, 4.62, 47.07], [-7.11, 5.58, 45.46], [-9.59, 1.81, 45.46], [-12.07, 5.57, 45.46], [-4.62, 1.81, 45.46], [-9.06, 5.54, 45.48], [-11.52, 1.81, 45.5], [-4.06, 5.61, 45.48], [-6.5, 1.81, 45.49], [-2.14, 2.76, 43.9], [-4.62, 4.63, 43.9], [-7.1, 2.75, 43.9], [-9.58, 4.63, 43.9], [-4.08, 2.73, 43.9], [-6.54, 4.61, 43.9], [-9.03, 2.8, 43.9], [-11.47, 4.6, 43.9], [-7.11, 5.57, 42.32], [-9.59, 1.81, 42.32], [-12.07, 5.56, 42.32], [-4.61, 1.82, 42.32], [-9.05, 5.54, 42.32], [-11.51, 1.8, 42.32], [-4.06, 5.62, 42.32], [-6.49, 1.79, 42.32], [-2.14, 2.76, 40.74], [-4.62, 4.63, 40.74], [-7.1, 2.75, 40.74], [-9.58, 4.63, 40.74], [-4.08, 2.73, 40.74], [-6.54, 4.61, 40.74], [-9.03, 2.8, 40.74], [-11.47, 4.6, 40.74], [-7.11, 5.57, 39.16], [-9.59, 1.81, 39.16], [-12.07, 5.56, 39.16], [-4.61, 1.82, 39.16], [-9.05, 5.54, 39.16], [-11.51, 1.8, 39.16], [-4.06, 5.62, 39.16], [-6.49, 1.79, 39.16], [-2.14, 2.76, 37.58], [-4.62, 4.63, 37.58], [-7.1, 2.75, 37.58], [-9.58, 4.63, 37.58], [-4.08, 2.73, 37.58], [-6.54, 4.61, 37.58], [-9.03, 2.8, 37.58], [-11.47, 4.6, 37.58], [-7.11, 5.57, 35.99], [-9.58, 1.81, 36.0], [-12.07, 5.56, 36.0], [-4.62, 1.82, 36.0], [-9.05, 5.55, 36.0], [-11.51, 1.79, 36.01], [-4.05, -0.0, 35.99], [-6.49, 1.8, 35.98], [-2.14, 2.78, 34.42], [-4.61, 4.64, 34.43], [-7.1, 2.76, 34.4], [-9.58, 4.62, 34.43], [-4.08, 2.75, 34.44], [-6.53, 4.63, 34.38], [-9.02, 2.81, 34.45], [-11.46, 4.6, 34.43], [-7.14, 5.6, 32.79], [-9.57, 1.84, 32.83], [-12.07, 5.57, 32.86], [-4.62, 1.85, 32.84], [-9.06, 5.58, 32.86], [-11.48, 1.78, 32.88], [-4.06, 0.04, 32.81], [-6.48, 1.81, 32.78], [-2.09, 2.89, 31.35], [-4.74, 4.58, 31.41], [-7.21, 2.82, 31.28], [-9.63, 4.58, 31.36], [-3.98, 2.88, 31.41], [-6.58, 4.64, 31.15], [-9.03, 2.88, 31.36], [-11.47, 4.6, 31.28], [-17.15, 0.16, 48.43], [-19.65, 1.64, 48.42], [-2.23, 0.14, 48.43], [-14.66, 1.64, 48.4], [-18.96, 5.56, 48.58], [-1.56, 1.85, 48.69], [-13.98, 5.61, 48.62], [-16.41, 1.83, 48.65], [-12.08, 2.78, 47.12], [-14.56, 4.61, 47.1], [-17.04, 2.77, 47.12], [-19.52, 4.62, 47.09], [-14.01, 2.73, 47.05], [-16.48, 4.62, 47.07], [-18.97, 2.81, 47.06], [-1.52, 4.62, 47.07], [-17.06, 5.58, 45.46], [-19.53, 1.81, 45.46], [-2.13, 5.57, 45.46], [-14.56, 1.81, 45.46], [-19.0, 5.54, 45.48], [-1.58, 1.81, 45.5], [-14.01, 5.61, 45.48], [-16.44, 1.81, 45.49], [-12.08, 2.76, 43.9], [-14.56, 4.63, 43.9], [-17.04, 2.75, 43.9], [-19.53, 4.63, 43.9], [-14.02, 2.73, 43.9], [-16.48, 4.61, 43.9], [-18.97, 2.8, 43.9], [-1.52, 4.6, 43.9], [-17.05, 5.57, 42.32], [-19.53, 1.81, 42.32], [-2.13, 5.56, 42.32], [-14.55, 1.82, 42.32], [-18.99, 5.54, 42.32], [-1.57, 1.8, 42.32], [-14.0, 5.62, 42.32], [-16.44, 1.79, 42.32], [-12.08, 2.76, 40.74], [-14.56, 4.63, 40.74], [-17.04, 2.75, 40.74], [-19.53, 4.63, 40.74], [-14.02, 2.73, 40.74], [-16.48, 4.61, 40.74], [-18.97, 2.8, 40.74], [-1.52, 4.6, 40.74], [-17.05, 5.57, 39.16], [-19.53, 1.81, 39.16], [-2.13, 5.56, 39.16], [-14.55, 1.82, 39.16], [-18.99, 5.54, 39.16], [-1.57, 1.8, 39.16], [-14.0, 5.62, 39.16], [-16.44, 1.79, 39.16], [-12.08, 2.76, 37.58], [-14.56, 4.63, 37.58], [-17.04, 2.75, 37.58], [-19.53, 4.63, 37.58], [-14.02, 2.73, 37.58], [-16.48, 4.61, 37.58], [-18.97, 2.8, 37.58], [-1.52, 4.6, 37.58], [-17.05, 5.56, 35.98], [-19.53, 1.81, 36.01], [-2.12, 5.57, 35.99], [-14.57, 1.8, 36.01], [-19.0, 5.55, 36.01], [-1.57, 1.81, 35.99], [-14.0, 5.61, 36.01], [-16.44, 1.79, 35.99], [-12.1, 2.75, 34.45], [-14.57, 4.6, 34.44], [-17.04, 2.74, 34.4], [-19.51, 4.63, 34.45], [-14.03, 2.72, 34.45], [-16.49, 4.61, 34.39], [-18.97, 2.82, 34.47], [-1.53, 4.63, 34.37], [-17.01, 5.57, 32.76], [-19.5, 1.84, 32.86], [-2.12, 5.61, 32.78], [-14.56, 1.8, 32.84], [-18.96, 5.6, 32.89], [-1.55, 1.82, 32.83], [-13.99, 5.62, 32.89], [-16.44, 1.79, 32.78], [-12.14, 2.85, 31.47], [-14.52, 4.5, 31.4], [-17.13, 2.81, 31.27], [-19.54, 4.54, 31.51], [-13.95, 2.74, 31.4], [-16.43, 4.58, 31.18], [-18.97, 2.89, 31.41], [-1.46, 4.67, 31.22]], "largest_force_eV_per_A": 0.065}, "notes_on_the_results": {"warnings": ["The joined cell has rearranged, moving an atom of Cu in CuBr by 2.0 Å, and another search could end elsewhere.", "Alone, the slab of CuBr has rearranged, moving an atom of Cu by 1.2 Å. Its bare levels are that slab's, and the work is measured against it."]}, "run_times": ["structure search with the learned potential PET-MAD and D3 (312 atoms): 870 s on 16 vCPUs (AMD EPYC).", "r²SCAN+rVV10 potentials and edges of a bulk crystal in our DFT code, 2 runs (2 to 8 atoms): 6 to 8 s each on 16 vCPUs (AMD EPYC, Intel Xeon).", "HSE06 band edges of a bulk crystal in our DFT code, 2 runs (2 to 8 atoms): 6 to 14 s each on 16 vCPUs (AMD EPYC, Intel Xeon).", "r²SCAN+rVV10 relaxation of a slab in our DFT code (312 atoms): 1,966 s on 60 vCPUs (Intel Xeon).", "r²SCAN+rVV10 single point of a slab in our DFT code (312 atoms): 579 s on 60 vCPUs (Intel Xeon).", "r²SCAN+rVV10 relaxation of a slab in our DFT code, 2 runs (120 to 192 atoms): 301 to 398 s each on 16 vCPUs (Intel Xeon).", "r²SCAN+rVV10 single point of a slab in our DFT code, 2 runs (120 to 192 atoms): 201 to 289 s each on 16 vCPUs (Intel Xeon)."]}